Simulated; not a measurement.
{"series": "Adsorption of ammonia and the primary amines, RNH2, on hydroxylated monoclinic HfO₂(-111), with 2.3 terminal OH and 2.3 bridging OH per nm², beyond DFT", "what_changes": "the group R", "about": "These values are gathered from the members' own records, and the series may have further members that aren't given here. A pair of members is compared in the methods that have both. The methods disagree on it if two put it in opposite orders, each by more than any stated margin, and it's otherwise too close to tell if one is within that margin. Signs are counted likewise. A percentage is null where the mean size is within the margin. Agreement between methods doesn't show that they're right.", "quantities": [{"quantity": "adsorption energy, in eV", "methods_and_checks": ["Plane-wave PAW DFT, with one adsorbate in a periodic slab's cell. A learned potential proposed the poses, r²SCAN+rVV10 relaxed the best, and the other functionals took its lowest structure, which they relaxed again on metals and left as it was elsewhere, so another form may be lower in them. Each value is for the lowest structure found in which the adsorbate stays whole, counted from the clean slab and the free adsorbate, and is negative for binding. A member that reacted in every start, or in effect in its lowest structure, is missing. Reactions weren't searched for and no barrier was calculated, so a member with no remark on a lower product may be only metastable too. Members can also differ in their cell, as each one's coverage shows, and unlike surfaces in their slab's thickness and in how fully they're ended. The methods beyond DFT are single points on r²SCAN+rVV10's structures. The RPA takes the whole slab and PBEsol's orbitals, and rSE adds renormalised single excitations. A CCSD(T)-corrected value is RPA+rSE's on the slab, or failing that r²SCAN+rVV10's, plus CCSD(T)'s difference from it on a capped cluster."], "members": [{"member": "NH3", "note": "0.8 per nm²; N bonded to the surface's Hf at 2.35 Å, hydrogen-bonded; in r²SCAN+rVV10 its class is unchecked against measurements; in RPA+rSE its class is unchecked against measurements", "RPA+rSE": -1.46, "RPA": -1.37, "r²SCAN+rVV10": -1.47, "rev-vdW-DF2": -1.32, "RPBE-D3": -1.26, "HSE06-D3": -1.44, "ωB97M-V": -1.49}, {"member": "MeNH2", "note": "0.8 per nm²; N bonded to the surface's Hf at 2.35 Å, hydrogen-bonded; in r²SCAN+rVV10 its class is unchecked against measurements; in RPA+rSE its class is unchecked against measurements", "RPA+rSE": -1.61, "RPA": -1.49, "r²SCAN+rVV10": -1.59, "rev-vdW-DF2": -1.44, "RPBE-D3": -1.39, "HSE06-D3": -1.59, "ωB97M-V": -1.63}, {"member": "aniline", "note": "0.8 per nm²; N bonded to the surface's Hf at 2.41 Å, hydrogen-bonded; in r²SCAN+rVV10 its class is unchecked against measurements; in RPA+rSE its class is unchecked against measurements", "RPA+rSE": -1.76, "RPA": -1.59, "r²SCAN+rVV10": -1.69, "rev-vdW-DF2": -1.47, "RPBE-D3": -1.49, "HSE06-D3": -1.76, "ωB97M-V": -1.82}], "agreement": {"margin": 0.05, "all methods": {"on_each_member's_sign": {"agree": 3, "disagree": 0}, "on_each_pair's_order": {"agree": 2, "disagree": 0, "too_close_to_tell": 1}}, "RPA against RPA+rSE": {"on_each_member's_sign": {"agree": 3, "disagree": 0}, "on_each_pair's_order": {"agree": 3, "disagree": 0}, "mean_difference": 0.127, "mean_absolute_difference_as_percent_of_the_mean_size": 7.9, "mean_absolute_difference_in_changes_between_members_as_percent_of_their_mean_size": 26.7}, "r²SCAN+rVV10 against RPA+rSE": {"on_each_member's_sign": {"agree": 3, "disagree": 0}, "on_each_pair's_order": {"agree": 3, "disagree": 0}, "mean_difference": 0.0267, "mean_absolute_difference_as_percent_of_the_mean_size": 2.1, "mean_absolute_difference_in_changes_between_members_as_percent_of_their_mean_size": 26.7}, "rev-vdW-DF2 against RPA+rSE": {"on_each_member's_sign": {"agree": 3, "disagree": 0}, "on_each_pair's_order": {"agree": 2, "disagree": 0, "too_close_to_tell": 1}, "mean_difference": 0.2, "mean_absolute_difference_as_percent_of_the_mean_size": 12.4, "mean_absolute_difference_in_changes_between_members_as_percent_of_their_mean_size": 50.0}, "RPBE-D3 against RPA+rSE": {"on_each_member's_sign": {"agree": 3, "disagree": 0}, "on_each_pair's_order": {"agree": 3, "disagree": 0}, "mean_difference": 0.23, "mean_absolute_difference_as_percent_of_the_mean_size": 14.3, "mean_absolute_difference_in_changes_between_members_as_percent_of_their_mean_size": 23.3}, "HSE06-D3 against RPA+rSE": {"on_each_member's_sign": {"agree": 3, "disagree": 0}, "on_each_pair's_order": {"agree": 3, "disagree": 0}, "mean_difference": 0.0133, "mean_absolute_difference_as_percent_of_the_mean_size": 0.8, "mean_absolute_difference_in_changes_between_members_as_percent_of_their_mean_size": 6.7}, "ωB97M-V against RPA+rSE": {"on_each_member's_sign": {"agree": 3, "disagree": 0}, "on_each_pair's_order": {"agree": 3, "disagree": 0}, "mean_difference": -0.0367, "mean_absolute_difference_as_percent_of_the_mean_size": 2.3, "mean_absolute_difference_in_changes_between_members_as_percent_of_their_mean_size": 13.3}}}]}